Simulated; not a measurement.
{"material": "R-3 CrI₃(0001) on R-3m BaSiF₆(11-20)", "family": "junctions of semiconductors and insulators", "design": {"substrate": "BaSiF6", "film": "CrI3", "fit": 1}, "method": "One abrupt interface between two stoichiometric slabs in vacuum, at 0 K, with the film strained to the substrate. Indices are on the axes of each space group's standard setting. Each crystal was relaxed beforehand in r²SCAN+rVV10 in VASP. The learned potential PET-MAD ranked its faces and endings, and with D3 chose the arrangement, and but for magnetic metals and some other magnets set the film's thinning and inner displacements and each slab's far face, which DFT holds as they are. r²SCAN+rVV10 in our DFT code (PAW, 480 eV, dipole correction) relaxed up to 6 Å on each side of the interface, and the same atoms of each slab alone, for up to three pairs of endings. The values are those of the pair with the highest work of separation less the cost of its two cuts, which is the potential's less what the bare slabs gain in DFT. Band edges are those of the unstrained bulk crystals in HSE06, plus any spin–orbit shift from r²SCAN in VASP, lined up by the atoms' potentials in each slab's middle, and followed to the interface along any field there.", "check_against_measurements": {"summary": "The valence offsets were compared with published measurements on 103 pairs, whatever face was measured, and the conduction offsets on 40, many of them derived from measured gaps. They were 0.91 and 0.93 eV off (root mean square). Half of the valence offsets were within 0.38 eV, but 19 missed by over 1 eV, and the worst by 3.9 eV. Sorted afterwards, those with a face that is said to be made neutral by a partly filled plane, or with a warning of a field, did no better than predicting no change, and those with a gap of over 6 eV were about 1.2 eV off. The work and the dipole are unchecked. About a fifth of the library was added after this comparison: most of its magnets, ordered alloys and semimetals, every crystal of over 24 atoms, and those with Pr, Nd or a noble gas.", "properties": {"valence offset": {"bar": "missed, with a mean error in a change of 0.92 eV, against a bar of 0.35 and 1.76 for predicting no change", "least_change_taken_as_resolved": "0.95 eV"}, "conduction offset": {"bar": "missed, with a mean error in a change of 0.70 eV, against a bar of 0.35 and 1.42 for predicting no change", "least_change_taken_as_resolved": "0.95 eV"}}}, "known_limit": "Our DFT code often warns that a k-mesh, which is shifted off Γ, lacks the crystal's symmetry. For 107 bulk crystals with that warning, the HSE06 gaps were within 0.1 eV of VASP's. Its effect on the slabs is untested.", "warnings": ["HSE06 can miss a magnet's gap by over 1 eV. It makes those of iron(III)'s and chromium(III)'s oxides too wide, and those of manganese(II)'s compounds too narrow.", "Nothing tests how far the two crystals would react in time, or whether this interface could be grown. Other faces, endings or oxygen contents can give very different values."], "substrate": {"formula": "BaSiF6", "space_group": "R-3m", "lattice_lengths_A": [7.131, 7.131, 6.939], "face": "(11-20)", "cells_in_the_ending": 1, "outer_planes_before_relaxing": "F₂, BaSiF₂ at 1.2 Å, F₂ at 2.4 Å", "on_the_relaxed_bare_face": "each element's outermost atom lies at a depth of 0.0 Å for F, 1.1 Å for Si and 1.3 Å for Ba", "hse06_gap_eV": 10.32, "r2scan_rvv10_gap_without_spin_orbit_coupling_eV": 8.84, "spin_orbit_coupling_included": true, "bare_ionisation_energy_eV": 10.49, "bare_electron_affinity_eV": 0.18}, "film": {"formula": "CrI3", "space_group": "R-3", "lattice_lengths_A": [6.891, 6.891, 19.985], "face": "(0001)", "cells_in_the_ending": 1, "outer_planes_before_relaxing": "I₃, Cr₂ at 1.6 Å", "on_the_relaxed_bare_face": "each element's outermost atom lies at a depth of 0.0 Å for I and 1.5 Å for Cr", "note": "The lattice lengths are the unstrained crystal's, and the bare levels the strained film's.", "hse06_gap_eV": 1.48, "r2scan_rvv10_gap_without_spin_orbit_coupling_eV": 1.33, "spin_orbit_coupling_included": true, "bare_ionisation_energy_eV": 6.01, "bare_electron_affinity_eV": 4.53}, "fit": "2 cells of CrI₃(0001) on 3 of BaSiF₆(11-20), with [11-20] along [0001], in 85.7 Å² and 208 atoms; the film is strained by +3.5% and +0.7% in the plane and −2.3% along its normal", "values": {"valence_offset_eV": 4.35, "conduction_offset_eV": -4.49, "work_of_separation_J_per_m2": 0.2, "shortest_distance_across_A": 3.07, "interface_dipole_eV": -0.13, "alignment": "straddling (type I), with the lower conduction edge in CrI₃ and the higher valence edge in CrI₃"}, "standard_errors": {}, "definitions": {"valence_offset_eV": "The film's valence edge less the substrate's.", "conduction_offset_eV": "The film's conduction edge less the substrate's.", "work_of_separation_J_per_m2": "The energy to part the interface into two relaxed slabs, with the film still strained.", "shortest_distance_across_A": "The shortest distance between an atom of the substrate and one of the film.", "interface_dipole_eV": "How far joining raises the film's levels against the substrate's, from where a common vacuum level puts them."}, "search": ["the learned potential PET-MAD, with D3's dispersion, relaxed 32 placings, and has a work of separation of 0.17 J/m² for this one", "BaSiF₆ ends, before relaxing and in one cell of its face, in F₂, BaSiF₂ at 1.2 Å, F₂ at 2.4 Å", "CrI₃ ends, before relaxing and in one cell of its face, in I₃, Cr₂ at 1.6 Å", "the potential has no spin, and was given Al in place of Cr", "in the search, magnetic CrI₃ kept its bulk's structure throughout"], "other_endings": [], "bonding": "shortest distance across 3.07 Å (I–F, the film's atom first); contacts within 1.17 times their covalent radii and 0.7 Å of both atoms' shortest: none", "magnetism": ["bulk CrI₃ is ferromagnetic, with 3.2 µB on Cr and 3.0 µB for each formula unit, which came lowest from 8 collinear starts in VASP's r²SCAN before it was relaxed, by 2 meV for each magnetic atom; longer and non-collinear orders weren't tried, and the real crystal's may differ", "in our DFT code's spheres, which differ from VASP's, its magnetic atoms nearest the interface have 3.1 µB on Cr, against 3.1 µB on Cr at the bare face; inside the slab they have 3.1 µB on Cr", "CrI₃'s spin–orbit shifts are for one arbitrary direction of its spins", "with spins started as in the bulk, the joined cell has 48.0 µB, and its parts 48.0"], "moments_of_the_structures_atoms_bohr_magnetons": [-0.0, -0.0, -0.0, 0.0, -0.0, -0.0, -0.0, -0.0, -0.0, -0.0, 0.0, 0.0, -0.0, -0.0, 0.0, 0.0, -0.0, -0.0, 0.0, 0.0, -0.0, -0.0, 0.0, 0.0, -0.0, -0.0, -0.0, 0.0, -0.0, -0.0, 0.0, 0.0, -0.0, -0.0, -0.0, 0.0, -0.0, -0.0, 0.0, 0.0, -0.0, -0.0, 0.0, -0.0, -0.0, 0.0, -0.0, -0.0, -0.0, -0.0, 0.0, 0.0, -0.0, -0.0, -0.0, -0.0, -0.0, -0.0, 0.0, 0.0, -0.0, -0.0, 0.0, 0.0, -0.0, -0.0, 0.0, 0.0, -0.0, -0.0, 0.0, 0.0, -0.0, -0.0, -0.0, 0.0, -0.0, -0.0, 0.0, 0.0, -0.0, -0.0, -0.0, 0.0, -0.0, 0.0, 0.0, 0.0, -0.0, -0.0, 0.0, 0.0, -0.0, 0.0, -0.0, -0.0, -0.0, -0.0, 0.0, 0.0, -0.0, -0.0, -0.0, -0.0, -0.0, -0.0, 0.0, 0.0, -0.0, -0.0, 0.0, 0.0, -0.0, -0.0, 0.0, 0.0, -0.0, -0.0, 0.0, 0.0, -0.0, -0.0, 0.0, 0.0, -0.0, -0.0, 0.0, 0.0, -0.0, -0.0, -0.0, 0.0, -0.0, -0.0, 0.0, 0.0, -0.0, -0.0, 0.0, -0.0, 0.0, -0.0, -0.0, -0.0, -0.08, -0.08, -0.08, 3.09, 3.08, -0.08, -0.08, -0.08, -0.08, -0.08, -0.08, 3.09, 3.09, -0.08, -0.08, -0.08, -0.08, -0.08, -0.08, 3.09, 3.09, -0.08, -0.08, -0.08, -0.08, -0.07, -0.08, 3.08, 3.08, -0.08, -0.07, -0.08, -0.08, -0.08, -0.08, 3.09, 3.08, -0.08, -0.08, -0.08, -0.08, -0.08, -0.08, 3.09, 3.09, -0.08, -0.08, -0.08, -0.08, -0.08, -0.08, 3.09, 3.09, -0.08, -0.08, -0.08, -0.08, -0.08, -0.08, 3.08, 3.09, -0.08, -0.08, -0.08], "structure": {"cell_A": [[3.398, 6.049, 0.0], [-10.769, 6.049, 0.0], [0.0, 0.0, 60.48]], "symbols": "F F Ba Si F F F F F F Ba Si F F F F F F Ba Si F F F F F F Ba Si F F F F F F Ba Si F F F F F F Ba Si F F F F F F Ba Si F F F F F F Ba Si F F F F F F Ba Si F F F F F F Ba Si F F F F F F Ba Si F F F F F F Ba Si F F F F F F Ba Si F F F F F F Ba Si F F F F F F Ba Si F F F F F F Ba Si F F F F F F Ba Si F F F F F F Ba Si F F F F I I I Cr Cr I I I I I I Cr Cr I I I I I I Cr Cr I I I I I I Cr Cr I I I I I I Cr Cr I I I I I I Cr Cr I I I I I I Cr Cr I I I I I I Cr Cr I I I", "substrate_atoms": 144, "positions_from_the_learned_potential_A": [[-2.64, 6.67, 7.31], [-9.46, 5.42, 7.32], [-5.38, 3.02, 8.59], [-8.41, 6.05, 8.44], [-7.62, 4.52, 8.47], [-4.47, 7.57, 8.47], [-9.45, 5.48, 9.68], [-2.63, 6.62, 9.68], [-3.26, 9.61, 10.94], [-5.43, 8.54, 10.94], [-6.05, 6.05, 12.08], [-4.35, 9.07, 12.13], [-3.64, 7.54, 12.12], [-5.05, 10.61, 12.12], [-5.43, 8.54, 13.31], [-3.26, 9.61, 13.31], [-2.6, 6.58, 14.5], [-9.49, 5.51, 14.5], [-1.99, 9.07, 15.69], [-8.41, 6.05, 15.69], [-7.7, 4.51, 15.69], [-4.39, 7.59, 15.69], [-9.49, 5.51, 16.88], [-2.6, 6.58, 16.88], [-3.26, 9.61, 18.07], [-5.43, 8.54, 18.07], [-6.05, 6.05, 19.26], [-4.35, 9.07, 19.26], [-3.64, 7.53, 19.26], [-5.05, 10.62, 19.26], [-5.43, 8.54, 20.44], [-3.26, 9.61, 20.44], [-2.6, 6.58, 21.63], [-9.49, 5.51, 21.63], [-5.38, 3.03, 22.84], [-8.41, 6.06, 22.81], [-7.71, 4.52, 22.84], [-4.39, 7.59, 22.81], [-9.5, 5.53, 24.01], [-2.61, 6.59, 24.01], [-3.27, 9.62, 25.27], [-5.36, 8.49, 25.19], [-6.06, 6.03, 26.32], [-4.36, 9.05, 26.45], [-3.57, 7.53, 26.47], [-5.15, 10.58, 26.41], [-5.47, 8.42, 27.53], [-3.37, 9.67, 27.64], [-7.36, 6.67, 7.31], [-0.02, 5.42, 7.32], [-6.71, 9.07, 8.59], [1.04, 6.05, 8.44], [1.83, 4.52, 8.47], [-9.19, 7.57, 8.47], [-0.01, 5.48, 9.68], [-7.35, 6.62, 9.68], [-7.99, 9.61, 10.94], [0.62, 2.49, 10.94], [-7.37, 12.1, 12.08], [-9.07, 9.07, 12.13], [-8.37, 7.54, 12.12], [1.0, 4.56, 12.12], [0.61, 2.49, 13.31], [-7.98, 9.61, 13.31], [-7.32, 6.58, 14.5], [-0.05, 5.51, 14.5], [-6.71, 9.07, 15.69], [1.04, 6.05, 15.69], [1.74, 4.51, 15.69], [-9.11, 7.59, 15.69], [-0.05, 5.51, 16.88], [-7.32, 6.58, 16.88], [-7.98, 9.61, 18.07], [0.61, 2.49, 18.07], [-7.37, 12.1, 19.26], [-9.07, 9.07, 19.26], [-8.36, 7.53, 19.26], [0.99, 4.57, 19.26], [0.61, 2.49, 20.44], [-7.98, 9.61, 20.44], [-7.32, 6.58, 21.63], [-0.05, 5.51, 21.63], [-6.71, 9.08, 22.84], [1.04, 6.05, 22.81], [1.74, 4.51, 22.83], [-9.11, 7.6, 22.82], [-0.05, 5.51, 24.01], [-7.33, 6.6, 24.01], [-8.02, 9.63, 25.29], [0.63, 2.47, 25.31], [0.0, 0.0, 26.37], [-9.07, 9.07, 26.53], [-8.3, 7.53, 26.51], [0.93, 4.56, 26.52], [0.66, 2.42, 27.68], [-7.99, 9.68, 27.65], [2.08, 6.67, 7.31], [-4.74, 5.42, 7.32], [-0.66, 3.02, 8.59], [-3.68, 6.05, 8.44], [-2.9, 4.52, 8.47], [0.25, 7.57, 8.47], [-4.73, 5.48, 9.68], [2.09, 6.62, 9.68], [-1.94, 3.56, 10.94], [-4.11, 2.49, 10.94], [-1.32, 6.05, 12.08], [-3.02, 3.02, 12.13], [-2.32, 1.49, 12.12], [-3.72, 4.56, 12.12], [-4.11, 2.49, 13.31], [-1.94, 3.56, 13.31], [2.12, 6.58, 14.5], [-4.77, 5.51, 14.5], [-0.66, 3.02, 15.69], [-3.69, 6.05, 15.69], [-2.98, 4.51, 15.69], [0.33, 7.59, 15.69], [-4.77, 5.51, 16.88], [2.12, 6.58, 16.88], [-1.94, 3.56, 18.07], [-4.11, 2.49, 18.07], [-1.32, 6.05, 19.26], [-3.02, 3.02, 19.26], [-2.32, 1.48, 19.26], [-3.73, 4.57, 19.26], [-4.11, 2.49, 20.44], [-1.94, 3.56, 20.44], [2.12, 6.58, 21.63], [-4.77, 5.51, 21.63], [-0.66, 3.03, 22.85], [-3.69, 6.05, 22.81], [-2.98, 4.52, 22.83], [0.33, 7.59, 22.83], [-4.77, 5.52, 24.01], [2.12, 6.59, 24.02], [-1.98, 3.61, 25.26], [-4.07, 2.46, 25.28], [-1.32, 6.07, 26.34], [-3.02, 3.05, 26.5], [-2.22, 1.53, 26.51], [-3.83, 4.56, 26.47], [-4.05, 2.44, 27.66], [-1.97, 3.71, 27.61], [-6.48, 6.62, 53.17], [-2.89, 4.82, 53.17], [-3.17, 8.76, 53.17], [-4.18, 6.74, 51.65], [-7.67, 4.72, 51.64], [-5.37, 4.83, 50.12], [-1.89, 6.63, 50.12], [-5.28, 8.75, 50.12], [-2.89, 4.61, 46.66], [-2.98, 8.86, 46.66], [0.42, 6.74, 46.66], [-0.59, 4.72, 45.14], [-4.08, 2.7, 45.13], [-1.78, 2.81, 43.61], [-5.38, 4.61, 43.61], [-1.69, 6.73, 43.61], [-2.99, 8.64, 40.15], [-6.48, 6.84, 40.15], [-3.08, 4.73, 40.15], [-4.08, 2.7, 38.63], [-4.18, 6.74, 38.62], [-1.88, 6.85, 37.1], [-1.79, 2.6, 37.1], [-5.19, 4.71, 37.1], [-6.48, 6.62, 33.64], [-2.89, 4.82, 33.64], [-3.17, 8.76, 33.64], [-4.18, 6.74, 32.12], [-7.67, 4.72, 32.11], [-5.37, 4.83, 30.59], [-1.89, 6.63, 30.59], [-5.28, 8.75, 30.59], [0.6, 6.62, 53.17], [-6.57, 10.87, 53.17], [0.51, 2.71, 53.17], [-0.5, 0.69, 51.65], [-0.59, 4.72, 51.64], [1.71, 4.83, 50.12], [-8.97, 6.63, 50.12], [-1.6, 2.7, 50.12], [-6.58, 10.66, 46.66], [0.7, 2.81, 46.66], [-6.67, 6.74, 46.66], [-7.67, 4.72, 45.14], [-7.77, 8.75, 45.13], [-5.47, 8.86, 43.61], [1.7, 4.61, 43.61], [-8.78, 6.73, 43.61], [0.7, 2.59, 40.15], [0.61, 6.84, 40.15], [-6.76, 10.78, 40.15], [-7.77, 8.75, 38.63], [-0.5, 0.69, 38.62], [-8.96, 6.85, 37.1], [-5.48, 8.65, 37.1], [1.9, 4.71, 37.1], [0.6, 6.62, 33.64], [-6.57, 10.87, 33.64], [0.51, 2.71, 33.64], [-0.5, 0.69, 32.12], [-0.59, 4.72, 32.11], [1.71, 4.83, 30.59], [-8.97, 6.63, 30.59], [-1.6, 2.7, 30.59]], "relaxed_positions_A": [[-2.64, 6.67, 7.31], [-9.46, 5.42, 7.32], [-5.38, 3.02, 8.59], [-8.41, 6.05, 8.44], [-7.62, 4.52, 8.47], [-4.47, 7.57, 8.47], [-9.45, 5.48, 9.68], [-2.63, 6.62, 9.68], [-3.26, 9.61, 10.94], [-5.43, 8.54, 10.94], [-6.05, 6.05, 12.08], [-4.35, 9.07, 12.13], [-3.64, 7.54, 12.12], [-5.05, 10.61, 12.12], [-5.43, 8.54, 13.31], [-3.26, 9.61, 13.31], [-2.6, 6.58, 14.5], [-9.49, 5.51, 14.5], [-1.99, 9.07, 15.69], [-8.41, 6.05, 15.69], [-7.7, 4.51, 15.69], [-4.39, 7.59, 15.69], [-9.49, 5.51, 16.88], [-2.6, 6.58, 16.88], [-3.26, 9.61, 18.07], [-5.43, 8.54, 18.07], [-6.05, 6.05, 19.26], [-4.35, 9.07, 19.26], [-3.64, 7.53, 19.26], [-5.05, 10.62, 19.26], [-5.43, 8.54, 20.44], [-3.26, 9.61, 20.44], [-2.6, 6.58, 21.63], [-9.49, 5.51, 21.63], [-5.38, 3.03, 22.85], [-8.41, 6.05, 22.81], [-7.71, 4.52, 22.83], [-4.39, 7.59, 22.81], [-9.5, 5.52, 24.0], [-2.61, 6.59, 24.01], [-3.28, 9.62, 25.24], [-5.37, 8.49, 25.17], [-6.07, 6.03, 26.34], [-4.36, 9.05, 26.43], [-3.58, 7.52, 26.44], [-5.14, 10.58, 26.38], [-5.48, 8.43, 27.5], [-3.34, 9.65, 27.6], [-7.36, 6.67, 7.31], [-0.02, 5.42, 7.32], [-6.71, 9.07, 8.59], [1.04, 6.05, 8.44], [1.83, 4.52, 8.47], [-9.19, 7.57, 8.47], [-0.01, 5.48, 9.68], [-7.35, 6.62, 9.68], [-7.99, 9.61, 10.94], [0.62, 2.49, 10.94], [-7.37, 12.1, 12.08], [-9.07, 9.07, 12.13], [-8.37, 7.54, 12.12], [1.0, 4.56, 12.12], [0.61, 2.49, 13.31], [-7.98, 9.61, 13.31], [-7.32, 6.58, 14.5], [-0.05, 5.51, 14.5], [-6.71, 9.07, 15.69], [1.04, 6.05, 15.69], [1.74, 4.51, 15.69], [-9.11, 7.59, 15.69], [-0.05, 5.51, 16.88], [-7.32, 6.58, 16.88], [-7.98, 9.61, 18.07], [0.61, 2.49, 18.07], [-7.37, 12.1, 19.26], [-9.07, 9.07, 19.26], [-8.36, 7.53, 19.26], [0.99, 4.57, 19.26], [0.61, 2.49, 20.44], [-7.98, 9.61, 20.44], [-7.32, 6.58, 21.63], [-0.05, 5.51, 21.63], [-6.71, 9.08, 22.85], [1.04, 6.05, 22.81], [1.74, 4.51, 22.82], [-9.11, 7.59, 22.81], [-0.05, 5.52, 24.01], [-7.33, 6.59, 24.01], [-8.02, 9.63, 25.25], [0.65, 2.46, 25.26], [0.0, 0.0, 26.37], [-9.07, 9.08, 26.49], [-8.3, 7.54, 26.46], [0.94, 4.57, 26.47], [0.66, 2.42, 27.64], [-7.99, 9.68, 27.61], [2.08, 6.67, 7.31], [-4.74, 5.42, 7.32], [-0.66, 3.02, 8.59], [-3.68, 6.05, 8.44], [-2.9, 4.52, 8.47], [0.25, 7.57, 8.47], [-4.73, 5.48, 9.68], [2.09, 6.62, 9.68], [-1.94, 3.56, 10.94], [-4.11, 2.49, 10.94], [-1.32, 6.05, 12.08], [-3.02, 3.02, 12.13], [-2.32, 1.49, 12.12], [-3.72, 4.56, 12.12], [-4.11, 2.49, 13.31], [-1.94, 3.56, 13.31], [2.12, 6.58, 14.5], [-4.77, 5.51, 14.5], [-0.66, 3.02, 15.69], [-3.69, 6.05, 15.69], [-2.98, 4.51, 15.69], [0.33, 7.59, 15.69], [-4.77, 5.51, 16.88], [2.12, 6.58, 16.88], [-1.94, 3.56, 18.07], [-4.11, 2.49, 18.07], [-1.32, 6.05, 19.26], [-3.02, 3.02, 19.26], [-2.32, 1.48, 19.26], [-3.73, 4.57, 19.26], [-4.11, 2.49, 20.44], [-1.94, 3.56, 20.44], [2.12, 6.58, 21.63], [-4.77, 5.51, 21.63], [-0.66, 3.03, 22.86], [-3.69, 6.05, 22.81], [-2.98, 4.51, 22.82], [0.33, 7.59, 22.82], [-4.78, 5.52, 24.0], [2.12, 6.59, 24.01], [-1.98, 3.61, 25.23], [-4.07, 2.46, 25.25], [-1.32, 6.07, 26.36], [-3.02, 3.05, 26.47], [-2.22, 1.53, 26.46], [-3.82, 4.56, 26.44], [-4.07, 2.45, 27.62], [-1.97, 3.71, 27.58], [-6.46, 6.65, 53.19], [-2.87, 4.85, 53.19], [-3.16, 8.79, 53.19], [-4.16, 6.77, 51.67], [-7.66, 4.75, 51.66], [-5.36, 4.86, 50.13], [-1.87, 6.66, 50.13], [-5.27, 8.78, 50.13], [-2.87, 4.64, 46.68], [-2.96, 8.89, 46.68], [0.43, 6.77, 46.68], [-0.57, 4.75, 45.16], [-4.07, 2.73, 45.15], [-1.77, 2.84, 43.63], [-5.36, 4.64, 43.63], [-1.68, 6.76, 43.63], [-2.97, 8.67, 40.17], [-6.46, 6.87, 40.17], [-3.06, 4.76, 40.17], [-4.07, 2.73, 38.65], [-4.16, 6.77, 38.64], [-1.86, 6.88, 37.12], [-1.77, 2.63, 37.12], [-5.17, 4.74, 37.12], [-6.43, 6.6, 33.59], [-2.88, 4.84, 33.56], [-3.19, 8.79, 33.57], [-4.17, 6.74, 32.04], [-7.68, 4.73, 32.03], [-5.41, 4.88, 30.44], [-1.89, 6.61, 30.46], [-5.24, 8.74, 30.55], [0.62, 6.65, 53.19], [-6.55, 10.9, 53.19], [0.53, 2.74, 53.19], [-0.48, 0.72, 51.67], [-0.57, 4.75, 51.66], [1.73, 4.86, 50.13], [-8.95, 6.66, 50.13], [-1.58, 2.73, 50.13], [-6.56, 10.69, 46.68], [0.72, 2.84, 46.68], [-6.65, 6.77, 46.68], [-7.66, 4.75, 45.16], [-7.75, 8.78, 45.15], [-5.45, 8.89, 43.63], [1.72, 4.64, 43.63], [-8.76, 6.76, 43.63], [0.71, 2.62, 40.17], [0.63, 6.87, 40.17], [-6.75, 10.81, 40.17], [-7.75, 8.78, 38.65], [-0.48, 0.72, 38.64], [-8.95, 6.88, 37.12], [-5.46, 8.68, 37.12], [1.91, 4.74, 37.12], [0.64, 6.58, 33.58], [-6.55, 10.9, 33.57], [0.47, 2.72, 33.57], [-0.5, 0.67, 32.03], [-0.61, 4.71, 32.01], [1.65, 4.85, 30.45], [-8.99, 6.59, 30.44], [-1.55, 2.65, 30.5]], "largest_force_eV_per_A": 0.155}, "run_times": ["structure search with the learned potential PET-MAD and D3 (208 atoms): 1,407 s on 16 vCPUs (AMD EPYC).", "r²SCAN+rVV10 potentials and edges of a bulk crystal in our DFT code, 2 runs (8 atoms): 7 to 17 s each on 16 vCPUs (AMD EPYC, Intel Xeon).", "HSE06 band edges of a bulk crystal in our DFT code, 2 runs (8 atoms): 8 to 21 s each on 16 vCPUs (AMD EPYC).", "r²SCAN+rVV10 relaxation of a slab in our DFT code, 3 runs (64 to 208 atoms): 78 to 3,670 s each on 16 vCPUs (Intel Xeon).", "r²SCAN+rVV10 single point of a slab in our DFT code (208 atoms): 408 s on 60 vCPUs (Intel Xeon).", "r²SCAN+rVV10 single point of a slab in our DFT code, 2 runs (64 to 144 atoms): 85 to 159 s each on 16 vCPUs (Intel Xeon)."]}